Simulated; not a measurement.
{"material": "I-42d CdSiAs₂(110) on I4mm Pb₂ZrTiO₆(100) [perovskite (110)]", "family": "junctions of semiconductors and insulators", "design": {"substrate": "Pb2ZrTiO6", "film": "CdSiAs2", "fit": 1}, "method": "One abrupt interface between two stoichiometric slabs in vacuum, at 0 K, with the film strained to the substrate. Indices are on the axes of each space group's standard setting. Each crystal was relaxed beforehand in r²SCAN+rVV10 in VASP. The learned potential PET-MAD ranked its faces and endings, and with D3 chose the arrangement, and but for magnetic metals and some other magnets set the film's thinning and inner displacements and each slab's far face, which DFT holds as they are. r²SCAN+rVV10 in our DFT code (PAW, 480 eV, dipole correction) relaxed up to 6 Å on each side of the interface, and the same atoms of each slab alone, for up to three pairs of endings. The values are those of the pair with the highest work of separation less the cost of its two cuts, which is the potential's less what the bare slabs gain in DFT. That pair's bare substrate is then looked up in a table, made once beforehand, of the slabs that this library's calculations relaxed for the same cut of that face. The lowest in the same cell and on the same k-mesh is taken, unless one on another mesh, or in a smaller cell that tiles this one, is clearly lower. Any with more paired anions is passed over. The table's slab is run as it stands, in this cell and on this k-mesh, and here it's 0.24 J/m² lower than the search's own. So the work of separation, the substrate's bare levels and the dipole are that slab's. The bare film is the search's own, and may not be its lowest. The field that carries the joined cell's band edges to the interface is still fitted with the search's own slab. Band edges are those of the unstrained bulk crystals in HSE06, plus any spin–orbit shift, lined up by the atoms' potentials in each slab's middle, and followed to the interface along any field there. The spin–orbit shifts of Pb₂ZrTiO₆ are HSE06's own, on that build. They're how far the whole zone's edges move, against the mean potential, when the coupling is turned on. The spin–orbit shifts of CdSiAs₂ are from r²SCAN in VASP.", "check_against_measurements": {"summary": "The valence offsets were compared with published measurements on 103 pairs, whatever face was measured, and the conduction offsets on 40, many of them derived from measured gaps. They were 0.91 and 0.93 eV off (root mean square). Half of the valence offsets were within 0.38 eV, but 19 missed by over 1 eV, and the worst by 3.9 eV. Sorted afterwards, those with a face that is said to be made neutral by a partly filled plane, or with a warning of a field, did no better than predicting no change, and those with a gap of over 6 eV were about 1.2 eV off. The work and the dipole are unchecked. About a fifth of the library was added after this comparison: most of its magnets, ordered alloys and semimetals, every crystal of over 24 atoms, and those with Pr, Nd or a noble gas.", "properties": {"valence offset": {"bar": "missed, with a mean error in a change of 0.92 eV, against a bar of 0.35 and 1.76 for predicting no change", "least_change_taken_as_resolved": "0.95 eV"}, "conduction offset": {"bar": "missed, with a mean error in a change of 0.70 eV, against a bar of 0.35 and 1.42 for predicting no change", "least_change_taken_as_resolved": "0.95 eV"}}}, "known_limit": "Our DFT code often warns that a k-mesh, which is shifted off Γ, lacks the crystal's symmetry. For 107 bulk crystals with that warning, the HSE06 gaps were within 0.1 eV of VASP's. Its effect on the slabs is untested.", "warnings": ["Pb₂ZrTiO₆ is a small ordered cell, which stands for a crystal whose mixed atoms are usually disordered. Its gap and band edges may differ from a random one's by a few tenths of an eV.", "Nothing tests how far the two crystals would react in time, or whether this interface could be grown. Other faces, endings or oxygen contents can give very different values."], "caution": "Some of these results are doubtful; see the notes after them.", "substrate": {"formula": "Pb2ZrTiO6", "space_group": "I4mm", "lattice_lengths_A": [5.683, 5.683, 8.287], "face": "(100)", "cells_in_the_ending": 1, "outer_planes_before_relaxing": "O₂, Pb₂ZrTiO₂ at 1.5 Å, O₄ at 2.9 Å (the cut goes through a plane of O₄, and leaves it partly filled, with O₂)", "on_the_relaxed_bare_face": "each element's outermost atom lies at a depth of 0.0 Å for Pb, 0.5 Å for O, 1.9 Å for Zr and 2.3 Å for Ti", "hse06_gap_eV": 3.11, "r2scan_rvv10_gap_without_spin_orbit_coupling_eV": 2.58, "spin_orbit_coupling_included": true, "bare_ionisation_energy_eV": 5.48, "bare_electron_affinity_eV": 2.36}, "film": {"formula": "CdSiAs2", "space_group": "I-42d", "lattice_lengths_A": [5.9, 5.9, 10.918], "face": "(110)", "cells_in_the_ending": 1, "outer_planes_before_relaxing": "CdSiAs, As at 0.3 Å, CdSiAs at 2.2 Å, As at 2.4 Å", "on_the_relaxed_bare_face": "each element's outermost atom lies at a depth of 0.0 Å for As, 0.9 Å for Cd and 1.0 Å for Si", "note": "The lattice lengths are the unstrained crystal's, and the bare levels the strained film's.", "hse06_gap_eV": 1.45, "r2scan_rvv10_gap_without_spin_orbit_coupling_eV": 1.13, "spin_orbit_coupling_included": true, "bare_ionisation_energy_eV": 5.37, "bare_electron_affinity_eV": 3.91}, "fit": "2 cells of CdSiAs₂(110) on 2 of Pb₂ZrTiO₆(100), with [1-10] along [001], in 94.2 Å² and 228 atoms; the film is strained by +4.1% and −0.7% in the plane and −1.4% along its normal", "values": {"valence_offset_eV": 1.78, "conduction_offset_eV": 0.12, "work_of_separation_J_per_m2": 0.75, "shortest_distance_across_A": 1.63, "interface_dipole_eV": 1.67, "alignment": "between types I and II, as the two conduction edges are nearly level"}, "standard_errors": {}, "definitions": {"valence_offset_eV": "The film's valence edge less the substrate's.", "conduction_offset_eV": "The film's conduction edge less the substrate's.", "work_of_separation_J_per_m2": "The energy to part the interface into two relaxed slabs, with the film still strained.", "shortest_distance_across_A": "The shortest distance between an atom of the substrate and one of the film.", "interface_dipole_eV": "How far joining raises the film's levels against the substrate's, from where a common vacuum level puts them."}, "search": ["the learned potential PET-MAD, with D3's dispersion, relaxed 32 placings, and has a work of separation of 0.97 J/m² for this one, against its own bare slabs", "Pb₂ZrTiO₆ ends, before relaxing and in one cell of its face, in O₂, Pb₂ZrTiO₂ at 1.5 Å, O₄ at 2.9 Å (the cut goes through a plane of O₄, and leaves it partly filled, with O₂)", "CdSiAs₂ ends, before relaxing and in one cell of its face, in CdSiAs, As at 0.3 Å, CdSiAs at 2.2 Å, As at 2.4 Å", "Pb₂ZrTiO₆'s indices are on its ordered cell's axes, and its (100) is the (110) face of its parent perovskite"], "other_endings": [], "bonding": "shortest distance across 1.63 Å (Si–O, the film's atom first); contacts within 1.17 times their covalent radii and 0.7 Å of both atoms' shortest: Si–O 1.1 per nm² at 1.63 Å, Cd–O 2.1 per nm² at 2.30–2.37 Å, As–Pb 3.2 per nm² at 2.94–3.03 Å, As–Zr 1.1 per nm² at 3.43 Å", "structure": {"cell_A": [[0.0, 8.287, 0.0], [-11.366, 0.0, 0.0], [0.0, 0.0, 56.0]], "symbols": "O O Pb Pb Zr Ti O O O O O O Pb Pb Zr Ti O O O O O O Pb Pb Zr Ti O O O O O O Pb Pb Zr Ti O O O O O O Pb Pb Zr Ti O O O O O O Pb Pb Zr Ti O O O O O O Pb Pb Zr Ti O O O O O O Pb Pb Zr Ti O O O O O O Pb Pb Zr Ti O O O O O O Pb Pb Zr Ti O O O O O O Pb Pb Zr Ti O O O O O O Pb Pb Zr Ti O O O O O O Pb Pb Zr Ti O O O O O O Pb Pb Zr Ti O O O O As Cd Si As As Cd Si As As Cd Si As As Cd Si As As Cd Si As As Cd Si As As Cd Si As As Cd Si As As Cd Si As As Cd Si As As Cd Si As As Cd Si As As Cd Si As As Cd Si As As Cd Si As As Cd Si As As Cd Si As As Cd Si As As Cd Si As As Cd Si As As Cd Si As As Cd Si As", "substrate_atoms": 140, "positions_from_the_learned_potential_A": [[-3.87, 6.65, 6.94], [-1.33, 2.4, 6.9], [-2.9, 0.2, 7.9], [-2.56, 4.22, 7.63], [-11.12, 6.49, 8.08], [-0.09, 2.33, 8.17], [-5.88, 4.53, 8.04], [-11.07, 0.46, 8.14], [-1.11, 2.46, 9.66], [-3.96, 2.71, 9.02], [-4.41, 6.54, 9.72], [-1.64, 6.8, 9.28], [-0.1, 4.3, 10.97], [-11.21, 0.11, 10.92], [-2.87, 2.4, 10.77], [-2.76, 6.5, 10.77], [-3.03, 0.43, 10.74], [-2.65, 4.66, 10.84], [-4.22, 6.78, 12.22], [-1.46, 6.78, 12.22], [-1.38, 2.64, 12.3], [-4.3, 2.64, 12.3], [-2.84, 0.07, 13.68], [-2.84, 4.21, 13.68], [-0.0, 6.49, 13.68], [-0.0, 2.36, 13.68], [-5.68, 4.54, 13.68], [-0.0, 0.53, 13.68], [-1.38, 2.64, 15.06], [-4.3, 2.64, 15.06], [-4.22, 6.78, 15.14], [-1.46, 6.78, 15.14], [-0.0, 4.21, 16.52], [-0.0, 0.07, 16.52], [-2.84, 2.35, 16.52], [-2.84, 6.51, 16.52], [-2.84, 0.39, 16.52], [-2.84, 4.67, 16.52], [-4.22, 6.78, 17.9], [-1.46, 6.78, 17.9], [-1.38, 2.64, 17.99], [-4.3, 2.64, 17.99], [-2.84, 0.07, 19.37], [-2.84, 4.21, 19.37], [-0.0, 6.49, 19.37], [-0.0, 2.36, 19.37], [-5.68, 4.54, 19.37], [-0.0, 0.53, 19.37], [-1.38, 2.64, 20.74], [-4.3, 2.64, 20.74], [-4.36, 6.75, 20.98], [-1.57, 6.77, 20.71], [-11.27, 4.28, 22.05], [-0.22, 0.17, 22.09], [-2.85, 2.38, 22.18], [-2.92, 6.49, 22.3], [-2.71, 0.41, 22.17], [-2.97, 4.68, 22.19], [-3.91, 6.82, 23.91], [-1.22, 6.61, 23.31], [-1.54, 2.59, 23.77], [-4.44, 2.48, 23.47], [-2.67, 0.15, 25.38], [-3.25, 4.26, 25.77], [-0.1, 6.43, 24.88], [-5.61, 2.31, 24.79], [-5.48, 4.6, 25.07], [-0.0, 0.47, 24.84], [-4.53, 2.4, 26.26], [-1.44, 6.74, 26.32], [-9.55, 6.65, 6.94], [-7.01, 2.4, 6.9], [-8.59, 0.2, 7.9], [-8.25, 4.22, 7.63], [-5.44, 6.49, 8.08], [-5.77, 2.33, 8.17], [-0.2, 4.53, 8.04], [-5.39, 0.46, 8.14], [-6.79, 2.46, 9.66], [-9.64, 2.71, 9.02], [-10.09, 6.54, 9.72], [-7.32, 6.8, 9.28], [-5.78, 4.3, 10.97], [-5.52, 0.11, 10.92], [-8.56, 2.4, 10.77], [-8.44, 6.5, 10.77], [-8.71, 0.43, 10.74], [-8.34, 4.66, 10.84], [-9.9, 6.78, 12.22], [-7.15, 6.78, 12.22], [-7.06, 2.64, 12.3], [-9.99, 2.64, 12.3], [-8.52, 0.07, 13.68], [-8.52, 4.21, 13.68], [-5.68, 6.49, 13.68], [-5.68, 2.36, 13.68], [-11.37, 4.54, 13.68], [-5.68, 0.53, 13.68], [-7.06, 2.64, 15.06], [-9.99, 2.64, 15.06], [-9.9, 6.78, 15.14], [-7.15, 6.78, 15.14], [-5.68, 4.21, 16.52], [-5.68, 0.07, 16.52], [-8.52, 2.35, 16.52], [-8.52, 6.51, 16.52], [-8.52, 0.39, 16.52], [-8.52, 4.67, 16.52], [-9.9, 6.78, 17.9], [-7.15, 6.78, 17.9], [-7.06, 2.64, 17.99], [-9.99, 2.64, 17.99], [-8.52, 0.07, 19.37], [-8.52, 4.21, 19.37], [-5.68, 6.49, 19.37], [-5.68, 2.36, 19.37], [-11.37, 4.54, 19.37], [-5.68, 0.53, 19.37], [-7.06, 2.64, 20.74], [-9.99, 2.64, 20.74], [-10.01, 6.76, 20.98], [-7.27, 6.78, 20.71], [-5.66, 4.31, 22.11], [-5.84, 0.15, 22.1], [-8.51, 2.37, 22.29], [-8.54, 6.5, 22.24], [-8.38, 0.39, 22.3], [-8.63, 4.68, 22.16], [-9.54, 6.67, 23.96], [-6.81, 6.54, 23.26], [-7.2, 2.75, 23.81], [-10.06, 2.53, 23.61], [-8.56, 0.2, 25.24], [-8.62, 4.6, 25.26], [-5.82, 6.59, 24.96], [-0.12, 2.36, 24.81], [-11.19, 4.47, 24.94], [-5.97, 0.48, 24.86], [-0.85, 2.38, 26.62], [-7.51, 6.6, 26.03], [-10.05, 4.52, 49.1], [-11.17, 2.32, 48.21], [-11.11, 6.25, 48.15], [-9.93, 8.25, 48.61], [-7.32, 2.19, 46.78], [-8.84, 4.4, 46.68], [-3.01, 4.38, 46.61], [-1.65, 2.43, 46.37], [-10.13, 0.39, 44.69], [-0.22, 6.47, 44.52], [-0.21, 2.28, 44.5], [-10.18, 4.21, 44.37], [-1.66, 2.13, 42.64], [-8.75, 0.22, 42.47], [-3.06, 0.21, 42.47], [-7.32, 2.45, 42.31], [-10.17, 4.52, 40.58], [-0.22, 2.29, 40.42], [-0.22, 6.43, 40.41], [-10.18, 0.05, 40.25], [-7.34, 2.13, 38.52], [-3.06, 0.22, 38.35], [-8.74, 0.21, 38.36], [-1.64, 2.45, 38.2], [-10.17, 0.38, 36.46], [-0.22, 6.43, 36.31], [-0.22, 2.29, 36.3], [-10.18, 4.2, 36.14], [-1.66, 2.13, 34.41], [-8.75, 0.22, 34.24], [-3.06, 0.21, 34.25], [-7.32, 2.45, 34.09], [-10.22, 4.5, 32.4], [-0.28, 2.26, 32.14], [-0.2, 6.46, 32.2], [-10.15, 0.08, 32.02], [-7.33, 2.15, 30.29], [-8.87, 4.29, 30.17], [-8.77, 0.26, 30.08], [-1.6, 2.42, 29.87], [-10.05, 0.5, 28.11], [-0.15, 6.53, 28.22], [-0.04, 2.53, 28.03], [-10.01, 4.38, 27.9], [-4.36, 0.37, 49.1], [-5.49, 6.47, 48.21], [-5.42, 2.1, 48.15], [-4.25, 4.11, 48.61], [-1.64, 6.34, 46.78], [-3.15, 0.26, 46.68], [-8.69, 0.23, 46.61], [-7.34, 6.57, 46.37], [-4.45, 4.53, 44.69], [-5.9, 2.32, 44.52], [-5.89, 6.42, 44.5], [-4.5, 0.06, 44.37], [-7.34, 6.27, 42.64], [-3.06, 4.37, 42.47], [-8.74, 4.36, 42.47], [-1.64, 6.59, 42.31], [-4.48, 0.38, 40.58], [-5.9, 6.43, 40.42], [-5.9, 2.29, 40.41], [-4.49, 4.2, 40.25], [-1.66, 6.27, 38.52], [-8.75, 4.37, 38.35], [-3.06, 4.36, 38.36], [-7.32, 6.59, 38.2], [-4.48, 4.52, 36.46], [-5.9, 2.29, 36.31], [-5.9, 6.43, 36.3], [-4.49, 0.05, 36.14], [-7.34, 6.27, 34.41], [-3.06, 4.37, 34.24], [-8.74, 4.36, 34.25], [-1.64, 6.59, 34.09], [-4.46, 0.38, 32.32], [-5.86, 6.43, 32.25], [-5.9, 2.28, 32.19], [-4.48, 4.19, 32.06], [-1.65, 6.31, 30.34], [-3.07, 0.23, 30.03], [-2.96, 4.33, 30.23], [-7.46, 6.55, 30.1], [-4.44, 4.53, 28.41], [-5.55, 2.13, 28.35], [-5.64, 6.48, 28.73], [-4.53, 8.13, 27.74]], "relaxed_positions_A": [[-3.87, 6.65, 6.94], [-1.33, 2.4, 6.9], [-2.9, 0.2, 7.9], [-2.56, 4.22, 7.63], [-11.12, 6.49, 8.08], [-0.09, 2.33, 8.17], [-5.88, 4.53, 8.04], [-11.07, 0.46, 8.14], [-1.11, 2.46, 9.66], [-3.96, 2.71, 9.02], [-4.41, 6.54, 9.72], [-1.64, 6.8, 9.28], [-0.1, 4.3, 10.97], [-11.21, 0.11, 10.92], [-2.87, 2.4, 10.77], [-2.76, 6.5, 10.77], [-3.03, 0.43, 10.74], [-2.65, 4.66, 10.84], [-4.22, 6.78, 12.22], [-1.46, 6.78, 12.22], [-1.38, 2.64, 12.3], [-4.3, 2.64, 12.3], [-2.84, 0.07, 13.68], [-2.84, 4.21, 13.68], [0.0, 6.49, 13.68], [0.0, 2.36, 13.68], [-5.68, 4.54, 13.68], [0.0, 0.53, 13.68], [-1.38, 2.64, 15.06], [-4.3, 2.64, 15.06], [-4.22, 6.78, 15.14], [-1.46, 6.78, 15.14], [0.0, 4.21, 16.52], [0.0, 0.07, 16.52], [-2.84, 2.35, 16.52], [-2.84, 6.51, 16.52], [-2.84, 0.39, 16.52], [-2.84, 4.67, 16.52], [-4.22, 6.78, 17.9], [-1.46, 6.78, 17.9], [-1.38, 2.64, 17.99], [-4.3, 2.64, 17.99], [-2.84, 0.07, 19.37], [-2.84, 4.21, 19.37], [0.0, 6.49, 19.37], [0.0, 2.36, 19.37], [-5.68, 4.54, 19.37], [0.0, 0.53, 19.37], [-1.38, 2.64, 20.74], [-4.3, 2.64, 20.74], [-4.37, 6.76, 20.98], [-1.6, 6.74, 20.69], [-11.26, 4.31, 22.09], [-0.18, 0.18, 22.12], [-2.85, 2.37, 22.17], [-2.9, 6.5, 22.28], [-2.7, 0.4, 22.17], [-2.98, 4.68, 22.19], [-3.9, 6.85, 23.9], [-1.19, 6.59, 23.28], [-1.53, 2.61, 23.75], [-4.44, 2.46, 23.46], [-2.67, 0.16, 25.38], [-3.24, 4.25, 25.75], [-0.09, 6.44, 24.88], [-5.61, 2.32, 24.78], [-5.46, 4.6, 25.01], [-0.03, 0.46, 24.79], [-4.54, 2.41, 26.25], [-1.44, 6.73, 26.31], [-9.55, 6.65, 6.94], [-7.01, 2.4, 6.9], [-8.59, 0.2, 7.9], [-8.25, 4.22, 7.63], [-5.44, 6.49, 8.08], [-5.77, 2.33, 8.17], [-0.2, 4.53, 8.04], [-5.39, 0.46, 8.14], [-6.79, 2.46, 9.66], [-9.64, 2.71, 9.02], [-10.09, 6.54, 9.72], [-7.32, 6.8, 9.28], [-5.78, 4.3, 10.97], [-5.52, 0.11, 10.92], [-8.56, 2.4, 10.77], [-8.44, 6.5, 10.77], [-8.71, 0.43, 10.74], [-8.34, 4.66, 10.84], [-9.9, 6.78, 12.22], [-7.15, 6.78, 12.22], [-7.06, 2.64, 12.3], [-9.99, 2.64, 12.3], [-8.52, 0.07, 13.68], [-8.52, 4.21, 13.68], [-5.68, 6.49, 13.68], [-5.68, 2.36, 13.68], [-11.37, 4.54, 13.68], [-5.68, 0.53, 13.68], [-7.06, 2.64, 15.06], [-9.99, 2.64, 15.06], [-9.9, 6.78, 15.14], [-7.15, 6.78, 15.14], [-5.68, 4.21, 16.52], [-5.68, 0.07, 16.52], [-8.52, 2.35, 16.52], [-8.52, 6.51, 16.52], [-8.52, 0.39, 16.52], [-8.52, 4.67, 16.52], [-9.9, 6.78, 17.9], [-7.15, 6.78, 17.9], [-7.06, 2.64, 17.99], [-9.99, 2.64, 17.99], [-8.52, 0.07, 19.37], [-8.52, 4.21, 19.37], [-5.68, 6.49, 19.37], [-5.68, 2.36, 19.37], [-11.37, 4.54, 19.37], [-5.68, 0.53, 19.37], [-7.06, 2.64, 20.74], [-9.99, 2.64, 20.74], [-10.03, 6.77, 20.99], [-7.29, 6.76, 20.69], [-5.65, 4.34, 22.16], [-5.79, 0.16, 22.12], [-8.51, 2.37, 22.27], [-8.53, 6.52, 22.23], [-8.38, 0.38, 22.3], [-8.65, 4.69, 22.17], [-9.52, 6.69, 23.97], [-6.8, 6.54, 23.24], [-7.2, 2.77, 23.8], [-10.06, 2.51, 23.61], [-8.53, 0.2, 25.23], [-8.61, 4.6, 25.22], [-5.8, 6.59, 24.96], [-0.12, 2.36, 24.8], [-11.17, 4.47, 24.9], [-5.96, 0.49, 24.83], [-0.85, 2.37, 26.61], [-7.49, 6.6, 26.02], [-10.07, 4.52, 49.11], [-11.19, 2.32, 48.22], [-11.13, 6.25, 48.16], [-9.95, 8.25, 48.62], [-7.34, 2.19, 46.79], [-8.86, 4.4, 46.69], [-3.03, 4.38, 46.62], [-1.67, 2.43, 46.38], [-10.15, 0.39, 44.7], [-0.24, 6.47, 44.53], [-0.23, 2.28, 44.51], [-10.2, 4.21, 44.39], [-1.68, 2.13, 42.65], [-8.77, 0.22, 42.48], [-3.08, 0.21, 42.48], [-7.34, 2.45, 42.32], [-10.19, 4.52, 40.59], [-0.24, 2.29, 40.43], [-0.24, 6.43, 40.42], [-10.2, 0.05, 40.26], [-7.36, 2.13, 38.53], [-3.08, 0.22, 38.37], [-8.76, 0.21, 38.37], [-1.66, 2.45, 38.21], [-10.19, 0.38, 36.47], [-0.24, 6.43, 36.32], [-0.24, 2.29, 36.31], [-10.2, 4.2, 36.15], [-1.68, 2.13, 34.42], [-8.77, 0.22, 34.25], [-3.08, 0.21, 34.26], [-7.34, 2.45, 34.1], [-10.23, 4.51, 32.39], [-0.3, 2.27, 32.16], [-0.22, 6.46, 32.21], [-10.19, 0.08, 32.03], [-7.35, 2.14, 30.3], [-8.87, 4.29, 30.17], [-8.8, 0.27, 30.1], [-1.62, 2.42, 29.86], [-10.05, 0.49, 28.1], [-0.15, 6.5, 28.2], [-0.04, 2.51, 28.02], [-10.01, 4.35, 27.87], [-4.38, 0.37, 49.11], [-5.51, 6.46, 48.22], [-5.44, 2.1, 48.16], [-4.27, 4.11, 48.62], [-1.66, 6.34, 46.79], [-3.17, 0.26, 46.69], [-8.71, 0.23, 46.62], [-7.36, 6.57, 46.38], [-4.47, 4.53, 44.7], [-5.92, 2.32, 44.53], [-5.91, 6.42, 44.51], [-4.52, 0.06, 44.39], [-7.36, 6.27, 42.65], [-3.08, 4.37, 42.48], [-8.76, 4.36, 42.48], [-1.66, 6.59, 42.32], [-4.51, 0.38, 40.59], [-5.92, 6.43, 40.43], [-5.92, 2.29, 40.42], [-4.51, 4.2, 40.26], [-1.68, 6.27, 38.53], [-8.77, 4.37, 38.37], [-3.08, 4.36, 38.37], [-7.34, 6.59, 38.21], [-4.51, 4.52, 36.47], [-5.92, 2.29, 36.32], [-5.92, 6.43, 36.31], [-4.51, 0.05, 36.15], [-7.36, 6.27, 34.42], [-3.08, 4.37, 34.25], [-8.76, 4.36, 34.26], [-1.66, 6.59, 34.1], [-4.48, 0.38, 32.32], [-5.87, 6.42, 32.26], [-5.92, 2.28, 32.21], [-4.49, 4.17, 32.07], [-1.66, 6.28, 30.34], [-3.08, 0.21, 30.05], [-2.99, 4.33, 30.22], [-7.48, 6.56, 30.11], [-4.46, 4.54, 28.4], [-5.54, 2.12, 28.38], [-5.64, 6.5, 28.77], [-4.53, 8.12, 27.75]], "largest_force_eV_per_A": 0.071}, "notes_on_the_results": {"warnings": ["Pb₂ZrTiO₆'s bare levels, and so the dipole, are those of its partly filled plane, and may be far from a real surface's. So may the line-up, where the crystals hardly bond.", "The joined cell has rearranged, moving an atom of O in Pb₂ZrTiO₆ by 2.3 Å, and another search could end elsewhere.", "Alone, the slab of Pb₂ZrTiO₆ has rearranged, moving an atom of O by 2.9 Å. Its bare levels are that slab's, and the work is measured against it.", "The method joins the film to the table's slab again only where under 0.5 J/m² of work is left, so this joined cell is the search's own, and may not be the lowest. A lower one would have a higher work, and could have another line-up and dipole.", "The comparison with measurements had each search's own bare slabs and joined cell, so it doesn't test a work that is found this way.", "The comparison with measurements had no search of the whole zone, and took every spin–orbit shift from r²SCAN, so it doesn't test how the edges of Pb₂ZrTiO₆ are found here."]}, "run_times": ["structure search with the learned potential PET-MAD and D3 (228 atoms): 544 s on 16 vCPUs (AMD EPYC).", "r²SCAN+rVV10 potentials and edges of a bulk crystal in our DFT code, 2 runs (8 to 10 atoms): 7 to 9 s each on 16 vCPUs (AMD EPYC, Intel Xeon).", "HSE06 band edges of a bulk crystal in our DFT code, 2 runs (8 to 10 atoms): 12 to 39 s each on 16 vCPUs (AMD EPYC, Intel Xeon).", "r²SCAN+rVV10 relaxation of a slab in our DFT code, 3 runs (88 to 228 atoms): 188 to 1,198 s each on 16 vCPUs (Intel Xeon).", "r²SCAN+rVV10 single point of a slab in our DFT code, 3 runs (88 to 228 atoms): 206 to 554 s each on 16 vCPUs (Intel Xeon).", "r²SCAN+rVV10 single point of the table's slab in our DFT code (140 atoms): 216 s on 16 vCPUs (Intel Xeon).", "HSE06 band edges of Pb₂ZrTiO₆, at listed points and over the zone, in our DFT code (10 atoms): 21 s on 16 vCPUs (AMD EPYC).", "HSE06 band edges of Pb₂ZrTiO₆ over the zone, without and with spin–orbit coupling, each started from r²SCAN, in our DFT code (10 atoms): 351 s on 16 vCPUs (Intel Xeon).", "HSE06 band edges of CdSiAs₂, at listed points and over the zone, in our DFT code (8 atoms): 15 s on 16 vCPUs (AMD EPYC)."]}